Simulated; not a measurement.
{"series": "Competing phases: perovskite RbMO₃, stress-free", "what_changes": "M", "about": "These values are gathered from the members' own records, and the series may have further members that aren't given here. A pair of members is compared in the methods that have both. The methods disagree on it if two put it in opposite orders, each by more than any stated margin, and it's otherwise too close to tell if one is within that margin. Signs are counted likewise. A percentage is null where the mean size is within the margin. Agreement between methods doesn't show that they're right.", "quantities": [{"quantity": "the ilmenite-type phase's energy over the perovskite one's, in meV per formula unit", "methods_and_checks": ["DFT in VASP at 0 K, in small ordered cells, from structures that the learned potential PET-MAD proposed. Each functional has its own relaxations, but for HSE06, which is on the r²SCAN+rVV10 structures. For such cells it has no check against measurements."], "members": [{"member": "Nb", "note": "From some starts the learned potential relaxed the perovskite cell into another structure, which it put about 91 meV per formula unit lower, so that cell is probably only metastable.", "r²SCAN+rVV10": 16.1, "PBEsol": -102.5, "LDA": 59.9, "HSE06": -271.9}, {"member": "Ta", "r²SCAN+rVV10": 56.5, "PBEsol": -58.1, "LDA": 141.6, "HSE06": -286.1}], "agreement": {"margin": 1.5, "all methods": {"on_each_member's_sign": {"agree": 0, "disagree": 2}, "on_each_pair's_order": {"agree": 0, "disagree": 1}}, "PBEsol against r²SCAN+rVV10": {"on_each_member's_sign": {"agree": 0, "disagree": 2}, "on_each_pair's_order": {"agree": 1, "disagree": 0}, "mean_difference": -117.0, "mean_absolute_difference_as_percent_of_the_mean_size": 321.2, "mean_absolute_difference_in_changes_between_members_as_percent_of_their_mean_size": 9.9}, "LDA against r²SCAN+rVV10": {"on_each_member's_sign": {"agree": 2, "disagree": 0}, "on_each_pair's_order": {"agree": 1, "disagree": 0}, "mean_difference": 64.4, "mean_absolute_difference_as_percent_of_the_mean_size": 177.5, "mean_absolute_difference_in_changes_between_members_as_percent_of_their_mean_size": 102.2}, "HSE06 against r²SCAN+rVV10": {"on_each_member's_sign": {"agree": 0, "disagree": 2}, "on_each_pair's_order": {"agree": 0, "disagree": 1}, "mean_difference": -315.0, "mean_absolute_difference_as_percent_of_the_mean_size": 868.6, "mean_absolute_difference_in_changes_between_members_as_percent_of_their_mean_size": 135.1}}}, {"quantity": "the 4H hexagonal phase's energy over the perovskite one's, in meV per formula unit", "methods_and_checks": ["DFT in VASP at 0 K, in small ordered cells, from structures that the learned potential PET-MAD proposed. Each functional has its own relaxations, but for HSE06, which is on the r²SCAN+rVV10 structures. For such cells it has no check against measurements."], "members": [{"member": "Nb", "note": "From some starts the learned potential relaxed the perovskite cell into another structure, which it put about 91 meV per formula unit lower, so that cell is probably only metastable.", "r²SCAN+rVV10": 239.7, "PBEsol": 175.9, "LDA": 322.6, "HSE06": 76.6}, {"member": "Ta", "r²SCAN+rVV10": 321.9, "PBEsol": 263.7, "LDA": 429.6, "HSE06": 134.3}], "agreement": {"margin": 1.5, "all methods": {"on_each_member's_sign": {"agree": 2, "disagree": 0}, "on_each_pair's_order": {"agree": 1, "disagree": 0}}, "PBEsol against r²SCAN+rVV10": {"on_each_member's_sign": {"agree": 2, "disagree": 0}, "on_each_pair's_order": {"agree": 1, "disagree": 0}, "mean_difference": -61.0, "mean_absolute_difference_as_percent_of_the_mean_size": 21.7, "mean_absolute_difference_in_changes_between_members_as_percent_of_their_mean_size": 6.8}, "LDA against r²SCAN+rVV10": {"on_each_member's_sign": {"agree": 2, "disagree": 0}, "on_each_pair's_order": {"agree": 1, "disagree": 0}, "mean_difference": 95.3, "mean_absolute_difference_as_percent_of_the_mean_size": 33.9, "mean_absolute_difference_in_changes_between_members_as_percent_of_their_mean_size": 30.2}, "HSE06 against r²SCAN+rVV10": {"on_each_member's_sign": {"agree": 2, "disagree": 0}, "on_each_pair's_order": {"agree": 1, "disagree": 0}, "mean_difference": -175.0, "mean_absolute_difference_as_percent_of_the_mean_size": 62.4, "mean_absolute_difference_in_changes_between_members_as_percent_of_their_mean_size": 29.8}}}, {"quantity": "the defect-pyrochlore phase's energy over the perovskite one's, in meV per formula unit", "methods_and_checks": ["DFT in VASP at 0 K, in small ordered cells, from structures that the learned potential PET-MAD proposed. Each functional has its own relaxations, but for HSE06, which is on the r²SCAN+rVV10 structures. For such cells it has no check against measurements."], "members": [{"member": "Nb", "note": "From some starts the learned potential relaxed the perovskite cell into another structure, which it put about 91 meV per formula unit lower, so that cell is probably only metastable.", "r²SCAN+rVV10": 131.3, "PBEsol": 41.2, "LDA": 124.1, "HSE06": -79.9}, {"member": "Ta", "r²SCAN+rVV10": 26.6, "PBEsol": -44.9, "LDA": 77.0, "HSE06": -211.8}], "agreement": {"margin": 1.5, "all methods": {"on_each_member's_sign": {"agree": 0, "disagree": 2}, "on_each_pair's_order": {"agree": 1, "disagree": 0}}, "PBEsol against r²SCAN+rVV10": {"on_each_member's_sign": {"agree": 1, "disagree": 1}, "on_each_pair's_order": {"agree": 1, "disagree": 0}, "mean_difference": -80.8, "mean_absolute_difference_as_percent_of_the_mean_size": 102.3, "mean_absolute_difference_in_changes_between_members_as_percent_of_their_mean_size": 17.8}, "LDA against r²SCAN+rVV10": {"on_each_member's_sign": {"agree": 2, "disagree": 0}, "on_each_pair's_order": {"agree": 1, "disagree": 0}, "mean_difference": 21.6, "mean_absolute_difference_as_percent_of_the_mean_size": 36.5, "mean_absolute_difference_in_changes_between_members_as_percent_of_their_mean_size": 55.0}, "HSE06 against r²SCAN+rVV10": {"on_each_member's_sign": {"agree": 0, "disagree": 2}, "on_each_pair's_order": {"agree": 1, "disagree": 0}, "mean_difference": -225.0, "mean_absolute_difference_as_percent_of_the_mean_size": 284.7, "mean_absolute_difference_in_changes_between_members_as_percent_of_their_mean_size": 26.0}}}]}